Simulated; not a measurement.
{"formula": "Rb2SnTe3O12", "space_group": "R-3m", "property": "orbital make-up of the electronic states", "method": {"name": "r²SCAN, with Löwdin's projections of the states", "program": "our DFT code", "known_error": "In our tests on 61 crystals, our DFT code and VASP agreed within 0.05 eV on a centre and 1 point on a share nine times in ten, but another choice of orbitals often changes a share by 10 to 60% of itself, and typically moves a centre by 0.1 eV, or by 0.3 for an early metal's d and 0.7 for a metal's p."}, "notes": ["Our DFT code projects the states on free atoms' orbitals, made orthogonal by Löwdin's method, and our own script averages over energy, so counts and shares are approximate.", "A shell's centre is the mean energy of the middle 80% of its filled states, over all its element's atoms, and its marks are the means around their 10% and 90% points. Its count includes its share of the bonds, so a formally empty shell has one too.", "What a shell has below the lowest energy that is counted, as in the 2s bands of N, O and F, is left out, so its count can be short.", "Energies are from the valence-band top, and states are counted down to −12 eV, or −17 for Rb 4p, Sn 5s and Te 5s. A shell may have gaps between its marks, so its centre is a mean and needn't be a level. Weight in a distant band can pull a mark far out, and the centre too.", "The shares of the highest filled and the lowest empty state are means over any states that are degenerate with them. Those within 0.3 eV can differ, since a flatter band nearby can outweigh that state.", "The rest of the states lies in shells that aren't named, such as most elements' outer s, or in no orbital, as between the atoms. Most metals' empty p shells aren't projected on, so their neighbours' counts and shares take in part of that weight.", "These states are calculated without spin–orbit coupling, which would split Rb 4p, Sn 5p and Te 5p.", "The remaining notes are on the crystal's structure and ground state.", "The gap of an oxide of Zn, Cd, In or tetravalent Sn in r²SCAN is often half the real one."], "structure": {"cell": {"a": 7.232, "c": 17.615}, "sites": [["Rb", "6c", 0, 0, 0.3741], ["Sn", "3a", 0, 0, 0], ["Te", "9d", 0.5, 0, 0.5], ["O", "18h", 0.1312, 0.8688, 0.1877], ["O", "18h", 0.1378, 0.8622, 0.9378]], "relaxed_in": "r²SCAN", "starting_structure": "a guess, made by putting other elements into another crystal's structure, and relaxing or resizing it with learned potentials"}, "values": {"filled_shells": {"Rb 4p": {"electrons_per_atom": 6.0, "centre_eV": -8.34, "lower_mark_eV": -8.4, "upper_mark_eV": -8.3}, "Sn 5s": {"electrons_per_atom": 0.6, "centre_eV": -6.74, "lower_mark_eV": -9.6, "upper_mark_eV": -3.8}, "Sn 5p": {"electrons_per_atom": 0.9, "centre_eV": -4.23, "lower_mark_eV": -8.0, "upper_mark_eV": -1.9}, "Te 5s": {"electrons_per_atom": 0.7, "centre_eV": -9.84, "lower_mark_eV": -11.1, "upper_mark_eV": -6.0}, "Te 5p": {"electrons_per_atom": 1.3, "centre_eV": -5.69, "lower_mark_eV": -8.5, "upper_mark_eV": -3.1}, "O 2p": {"electrons_per_atom": 5.0, "centre_eV": -2.3, "lower_mark_eV": -6.4, "upper_mark_eV": -0.5}}, "shares_within_0.3_eV_of_the_valence_band_top_percent": {"O 2p": 98, "the rest": 1}, "shares_within_0.3_eV_of_the_conduction_band_bottom_percent": {"O 2p": 35, "Te 5s": 31, "Sn 5s": 8, "the rest": 25}, "shares_of_the_highest_filled_state_percent": {"O 2p": 98, "the rest": 1}, "shares_of_the_lowest_empty_state_percent": {"O 2p": 33, "Te 5s": 31, "Sn 5s": 8, "the rest": 27}}, "ground_state": {"method": "r²SCAN", "program": "our DFT code", "energy_above_hull_meV_per_atom": 0, "magnetic_order": "none"}, "notes_on_the_results": {"notes": ["The highest energy at which Rb 4p holds most of the states is −8.20 eV, with no empty range between that and the next filled states."]}, "run_times": {"this_property": ["Our DFT code, r²SCAN single point with density of states (18 atoms, 5×5×5 k-mesh, 10×10×10 k-mesh for the density of states): 32 s on 16 vCPUs (Intel Xeon)."]}}